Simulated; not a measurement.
{"material": "P4₃2₁2 ZnP₂(001) on Ama2 Sr₂GeSe₄(010)", "family": "junctions of semiconductors and insulators", "design": {"substrate": "Sr2GeSe4", "film": "ZnP2", "fit": 1}, "method": "One abrupt interface between two stoichiometric slabs in vacuum, at 0 K, with the film strained to the substrate. Indices are on the axes of each space group's standard setting. Each crystal was relaxed beforehand in r²SCAN+rVV10 in VASP. The learned potential PET-MAD ranked its faces and endings, and with D3 chose the arrangement, and but for magnetic metals and some other magnets set the film's thinning and inner displacements and each slab's far face, which DFT holds as they are. r²SCAN+rVV10 in our DFT code (PAW, 480 eV, dipole correction) relaxed up to 6 Å on each side of the interface, and the same atoms of each slab alone, for up to three pairs of endings. The values are those of the pair with the highest work of separation less the cost of its two cuts, which is the potential's less what the bare slabs gain in DFT. Band edges are those of the unstrained bulk crystals in HSE06, plus any spin–orbit shift from r²SCAN in VASP, lined up by the atoms' potentials in each slab's middle, and followed to the interface along any field there.", "check_against_measurements": {"summary": "The valence offsets were compared with published measurements on 103 pairs, whatever face was measured, and the conduction offsets on 40, many of them derived from measured gaps. They were 0.91 and 0.93 eV off (root mean square). Half of the valence offsets were within 0.38 eV, but 19 missed by over 1 eV, and the worst by 3.9 eV. Sorted afterwards, those with a face that is said to be made neutral by a partly filled plane, or with a warning of a field, did no better than predicting no change, and those with a gap of over 6 eV were about 1.2 eV off. The work and the dipole are unchecked. About a fifth of the library was added after this comparison: most of its magnets, ordered alloys and semimetals, every crystal of over 24 atoms, and those with Pr, Nd or a noble gas.", "properties": {"valence offset": {"bar": "missed, with a mean error in a change of 0.92 eV, against a bar of 0.35 and 1.76 for predicting no change", "least_change_taken_as_resolved": "0.95 eV"}, "conduction offset": {"bar": "missed, with a mean error in a change of 0.70 eV, against a bar of 0.35 and 1.42 for predicting no change", "least_change_taken_as_resolved": "0.95 eV"}}}, "warnings": ["Nothing tests how far the two crystals would react in time, or whether this interface could be grown. Other faces, endings or oxygen contents can give very different values."], "caution": "Some of these results are doubtful; see the notes after them.", "substrate": {"formula": "Sr2GeSe4", "space_group": "Ama2", "lattice_lengths_A": [10.294, 10.559, 7.439], "face": "(010)", "cells_in_the_ending": 1, "outer_planes_before_relaxing": "Sr, Se₂ at 0.8 Å, SrSe₂ at 2.2 Å, Ge at 2.4 Å (the cut goes through a plane of Sr₂, and leaves it partly filled, with Sr)", "on_the_relaxed_bare_face": "each element's outermost atom lies at a depth of 0.0 Å for Sr, 0.1 Å for Se and 1.7 Å for Ge", "hse06_gap_eV": 2.63, "r2scan_rvv10_gap_without_spin_orbit_coupling_eV": 2.13, "spin_orbit_coupling_included": true, "bare_ionisation_energy_eV": 4.97, "bare_electron_affinity_eV": 2.34}, "film": {"formula": "ZnP2", "space_group": "P4_32_12", "lattice_lengths_A": [5.037, 5.037, 18.366], "face": "(001)", "cells_in_the_ending": 1, "outer_planes_before_relaxing": "ZnP, P₂ at 1.4 Å, ZnP at 2.7 Å", "on_the_relaxed_bare_face": "each element's outermost atom lies at a depth of 0.0 Å for P and 0.4 Å for Zn", "note": "The lattice lengths are the unstrained crystal's, and the bare levels the strained film's.", "hse06_gap_eV": 2.12, "r2scan_rvv10_gap_without_spin_orbit_coupling_eV": 1.59, "spin_orbit_coupling_included": true, "bare_ionisation_energy_eV": 5.41, "bare_electron_affinity_eV": 3.29}, "fit": "6 cells of ZnP₂(001) on 2 of Sr₂GeSe₄(010), with [100] along [100], in 153.2 Å² and 256 atoms; the film is strained by +2.2% and −1.5% in the plane and −0.1% along its normal", "values": {"valence_offset_eV": 0.45, "conduction_offset_eV": -0.05, "work_of_separation_J_per_m2": 0.48, "shortest_distance_across_A": 2.47, "interface_dipole_eV": 0.9, "alignment": "between types I and II, as the two conduction edges are nearly level"}, "standard_errors": {}, "definitions": {"valence_offset_eV": "The film's valence edge less the substrate's.", "conduction_offset_eV": "The film's conduction edge less the substrate's.", "work_of_separation_J_per_m2": "The energy to part the interface into two relaxed slabs, with the film still strained.", "shortest_distance_across_A": "The shortest distance between an atom of the substrate and one of the film.", "interface_dipole_eV": "How far joining raises the film's levels against the substrate's, from where a common vacuum level puts them."}, "search": ["the learned potential PET-MAD, with D3's dispersion, relaxed 32 placings, and has a work of separation of 0.53 J/m² for this one", "Sr₂GeSe₄ ends, before relaxing and in one cell of its face, in Sr, Se₂ at 0.8 Å, SrSe₂ at 2.2 Å, Ge at 2.4 Å (the cut goes through a plane of Sr₂, and leaves it partly filled, with Sr)", "ZnP₂ ends, before relaxing and in one cell of its face, in ZnP, P₂ at 1.4 Å, ZnP at 2.7 Å", "ZnP₂ is chiral, and the search may have laid it in either hand"], "other_endings": [], "bonding": "shortest distance across 2.47 Å (Zn–Se, the film's atom first); contacts within 1.17 times their covalent radii and 0.7 Å of both atoms' shortest: Zn–Se 2.6 per nm² at 2.47–2.68 Å, P–Sr 3.3 per nm² at 2.83–3.49 Å, Zn–Sr 0.7 per nm² at 3.16 Å", "structure": {"cell_A": [[0.0, 10.294, 0.0], [-14.878, 0.0, 0.0], [0.0, 0.0, 51.84]], "symbols": "Sr Se Se Sr Se Se Ge Ge Se Se Sr Se Se Sr Sr Se Se Sr Se Se Ge Ge Se Se Sr Se Se Sr Sr Se Se Sr Se Se Ge Ge Se Se Sr Se Se Sr Sr Se Se Sr Se Se Ge Ge Se Se Sr Se Se Sr Sr Se Se Sr Se Se Ge Ge Se Se Sr Se Se Sr Sr Se Se Sr Se Se Ge Ge Se Se Sr Se Se Sr Sr Se Se Sr Se Se Ge Ge Se Se Sr Se Se Sr Sr Se Se Sr Se Se Ge Ge Se Se Sr Se Se Sr Zn P P P P Zn Zn P P P P Zn Zn P P P P Zn Zn P P P P Zn Zn P P P P Zn Zn P P P P Zn Zn P P P P Zn Zn P P P P Zn Zn P P P P Zn Zn P P P P Zn Zn P P P P Zn Zn P P P P Zn Zn P P P P Zn Zn P P P P Zn Zn P P P P Zn Zn P P P P Zn Zn P P P P Zn Zn P P P P Zn Zn P P P P Zn Zn P P P P Zn Zn P P P P Zn Zn P P P P Zn Zn P P P P Zn Zn P P P P Zn", "substrate_atoms": 112, "positions_from_the_learned_potential_A": [[-7.15, 0.1, 6.71], [-1.46, 2.56, 6.82], [-6.25, 7.54, 6.78], [-3.54, 7.48, 8.22], [-4.73, 0.74, 8.37], [-4.51, 4.49, 8.32], [-3.17, 2.56, 8.42], [-7.25, 7.57, 8.94], [-1.24, 9.45, 9.04], [-1.17, 5.71, 9.19], [-6.98, 3.07, 9.36], [-2.2, 2.41, 10.59], [-5.52, 7.65, 10.59], [-3.79, 10.26, 11.36], [-3.55, 5.06, 11.4], [-5.46, 2.57, 12.09], [-2.32, 7.72, 12.15], [-7.03, 7.72, 13.37], [-1.06, 0.63, 13.66], [-1.06, 4.52, 13.66], [-7.16, 2.57, 13.74], [-3.44, 7.72, 14.25], [-4.78, 9.67, 14.34], [-4.78, 5.77, 14.34], [-3.31, 2.57, 14.62], [-6.04, 2.57, 15.84], [-1.74, 7.72, 15.9], [-7.44, 0.0, 16.64], [-7.44, 5.15, 16.64], [-1.74, 2.57, 17.37], [-6.04, 7.72, 17.43], [-3.31, 7.72, 18.65], [-4.78, 0.63, 18.94], [-4.78, 4.52, 18.94], [-3.44, 2.57, 19.02], [-7.16, 7.72, 19.53], [-1.06, 9.67, 19.61], [-1.06, 5.77, 19.61], [-7.03, 2.57, 19.9], [-2.32, 2.57, 21.12], [-5.46, 7.72, 21.18], [-3.63, 0.02, 21.9], [-3.91, 4.99, 22.12], [-5.79, 2.37, 22.68], [-2.39, 7.61, 22.72], [-6.91, 8.53, 23.72], [-1.15, 0.49, 23.77], [-1.54, 4.26, 24.35], [-7.37, 2.32, 24.44], [-3.26, 7.88, 24.9], [-4.57, 9.82, 25.06], [-4.82, 6.14, 25.02], [-2.93, 1.86, 25.91], [-5.87, 2.89, 26.3], [-1.28, 8.02, 26.3], [-7.47, 5.48, 26.13], [-14.59, 0.1, 6.71], [-8.9, 2.56, 6.82], [-13.69, 7.54, 6.78], [-10.97, 7.48, 8.22], [-12.17, 0.74, 8.37], [-11.95, 4.49, 8.32], [-10.61, 2.56, 8.42], [-14.69, 7.57, 8.94], [-8.68, 9.45, 9.04], [-8.61, 5.71, 9.19], [-14.42, 3.07, 9.36], [-9.64, 2.41, 10.59], [-12.96, 7.65, 10.59], [-11.23, 10.26, 11.36], [-10.99, 5.06, 11.4], [-12.9, 2.57, 12.09], [-9.76, 7.72, 12.15], [-14.47, 7.72, 13.37], [-8.5, 0.63, 13.66], [-8.5, 4.52, 13.66], [-14.6, 2.57, 13.74], [-10.88, 7.72, 14.25], [-12.22, 9.67, 14.34], [-12.22, 5.77, 14.34], [-10.75, 2.57, 14.62], [-13.48, 2.57, 15.84], [-9.18, 7.72, 15.9], [-14.88, 0.0, 16.64], [-14.88, 5.15, 16.64], [-9.18, 2.57, 17.37], [-13.48, 7.72, 17.43], [-10.75, 7.72, 18.65], [-12.22, 0.63, 18.94], [-12.22, 4.52, 18.94], [-10.88, 2.57, 19.02], [-14.6, 7.72, 19.53], [-8.5, 9.67, 19.61], [-8.5, 5.77, 19.61], [-14.47, 2.57, 19.9], [-9.76, 2.57, 21.12], [-12.9, 7.72, 21.18], [-10.98, 10.2, 21.93], [-11.22, 5.1, 21.93], [-12.98, 2.58, 22.83], [-9.64, 7.51, 22.92], [-14.5, 8.04, 23.73], [-8.7, 0.45, 24.7], [-9.08, 3.98, 24.31], [-0.03, 2.46, 24.21], [-10.94, 7.66, 24.9], [-12.22, 9.63, 24.79], [-12.44, 5.82, 24.79], [-11.27, 2.14, 25.46], [-14.24, 2.25, 26.56], [-9.44, 7.77, 26.68], [-14.78, 5.22, 26.78], [-3.44, 9.64, 44.73], [-0.1, 8.01, 45.13], [-1.45, 9.02, 43.75], [-13.99, 1.38, 43.78], [-0.65, 0.43, 42.55], [-2.3, 7.28, 42.4], [-14.64, 9.93, 40.55], [-3.08, 8.2, 40.4], [-3.94, 6.59, 39.22], [-1.47, 9.07, 39.16], [-0.58, 7.48, 37.98], [-2.22, 0.6, 37.83], [-14.7, 8.41, 35.98], [-3.12, 10.12, 35.81], [-1.58, 9.19, 34.6], [-4.0, 6.64, 34.61], [-2.44, 7.55, 33.39], [-0.77, 0.66, 33.24], [-3.34, 8.38, 31.38], [-0.0, 10.05, 31.24], [-13.93, 1.31, 30.07], [-1.66, 9.26, 29.97], [-2.57, 0.45, 28.68], [-1.18, 7.36, 28.75], [-8.4, 9.64, 44.73], [-5.06, 8.01, 45.13], [-6.41, 9.02, 43.75], [-4.07, 1.38, 43.78], [-5.61, 0.43, 42.55], [-7.26, 7.28, 42.4], [-4.73, 9.93, 40.55], [-8.04, 8.2, 40.4], [-8.9, 6.59, 39.22], [-6.43, 9.07, 39.16], [-5.54, 7.48, 37.98], [-7.18, 0.6, 37.83], [-4.78, 8.41, 35.98], [-8.08, 10.12, 35.81], [-6.54, 9.19, 34.6], [-8.96, 6.64, 34.61], [-7.38, 7.53, 33.42], [-5.73, 0.67, 33.23], [-8.29, 8.34, 31.46], [-4.97, 10.12, 31.2], [-4.13, 1.4, 29.95], [-6.63, 9.26, 30.01], [-7.65, 0.36, 28.71], [-5.94, 7.24, 29.18], [-13.36, 9.64, 44.73], [-10.02, 8.01, 45.13], [-11.37, 9.02, 43.75], [-9.03, 1.38, 43.78], [-10.57, 0.43, 42.55], [-12.22, 7.28, 42.4], [-9.68, 9.93, 40.55], [-13.0, 8.2, 40.4], [-13.86, 6.59, 39.22], [-11.39, 9.07, 39.16], [-10.5, 7.48, 37.98], [-12.14, 0.6, 37.83], [-9.74, 8.41, 35.98], [-13.04, 10.12, 35.81], [-11.49, 9.19, 34.6], [-13.91, 6.64, 34.61], [-12.37, 7.54, 33.38], [-10.72, 0.68, 33.26], [-13.25, 8.31, 31.33], [-9.94, 10.01, 31.31], [-8.99, 1.31, 30.18], [-11.51, 9.16, 29.98], [-12.46, 0.33, 28.67], [-10.71, 7.32, 28.73], [-3.44, 4.49, 44.73], [-0.1, 2.86, 45.13], [-1.45, 3.87, 43.75], [-13.99, 6.53, 43.78], [-0.65, 5.58, 42.55], [-2.3, 2.13, 42.4], [-14.64, 4.78, 40.55], [-3.08, 3.05, 40.4], [-3.94, 1.45, 39.22], [-1.47, 3.92, 39.16], [-0.58, 2.34, 37.98], [-2.22, 5.75, 37.83], [-14.7, 3.27, 35.98], [-3.12, 4.98, 35.81], [-1.58, 4.05, 34.6], [-4.0, 1.49, 34.61], [-2.43, 2.38, 33.39], [-0.78, 5.82, 33.22], [-3.29, 3.11, 31.34], [-0.01, 4.95, 31.18], [-14.04, 6.54, 29.94], [-1.58, 4.02, 29.92], [-2.64, 5.46, 28.69], [-0.82, 2.08, 28.75], [-8.4, 4.49, 44.73], [-5.06, 2.86, 45.13], [-6.41, 3.87, 43.75], [-4.07, 6.53, 43.78], [-5.61, 5.58, 42.55], [-7.26, 2.13, 42.4], [-4.73, 4.78, 40.55], [-8.04, 3.05, 40.4], [-8.9, 1.45, 39.22], [-6.43, 3.92, 39.16], [-5.54, 2.34, 37.98], [-7.18, 5.75, 37.83], [-4.78, 3.27, 35.98], [-8.08, 4.98, 35.81], [-6.54, 4.05, 34.6], [-8.96, 1.49, 34.61], [-7.39, 2.38, 33.42], [-5.73, 5.8, 33.25], [-8.29, 3.18, 31.45], [-4.92, 4.83, 31.31], [-4.01, 6.43, 30.14], [-6.56, 3.98, 30.08], [-7.53, 5.54, 28.99], [-6.05, 2.09, 28.65], [-13.36, 4.49, 44.73], [-10.02, 2.86, 45.13], [-11.37, 3.87, 43.75], [-9.03, 6.53, 43.78], [-10.57, 5.58, 42.55], [-12.22, 2.13, 42.4], [-9.68, 4.78, 40.55], [-13.0, 3.05, 40.4], [-13.86, 1.45, 39.22], [-11.39, 3.92, 39.16], [-10.5, 2.34, 37.98], [-12.14, 5.75, 37.83], [-9.74, 3.27, 35.98], [-13.04, 4.98, 35.81], [-11.49, 4.05, 34.6], [-13.91, 1.49, 34.61], [-12.37, 2.41, 33.38], [-10.73, 5.83, 33.27], [-13.26, 3.21, 31.35], [-9.96, 4.88, 31.31], [-9.07, 6.5, 30.21], [-11.55, 4.11, 29.96], [-12.41, 5.63, 28.7], [-10.95, 2.01, 29.19]], "relaxed_positions_A": [[-7.15, 0.1, 6.71], [-1.46, 2.56, 6.82], [-6.25, 7.54, 6.78], [-3.54, 7.48, 8.22], [-4.73, 0.74, 8.37], [-4.51, 4.49, 8.32], [-3.17, 2.56, 8.42], [-7.25, 7.57, 8.94], [-1.24, 9.45, 9.04], [-1.17, 5.71, 9.19], [-6.98, 3.07, 9.36], [-2.2, 2.41, 10.59], [-5.52, 7.65, 10.59], [-3.79, 10.26, 11.36], [-3.55, 5.06, 11.4], [-5.46, 2.57, 12.09], [-2.32, 7.72, 12.15], [-7.03, 7.72, 13.37], [-1.06, 0.63, 13.66], [-1.06, 4.52, 13.66], [-7.16, 2.57, 13.74], [-3.44, 7.72, 14.25], [-4.78, 9.67, 14.34], [-4.78, 5.77, 14.34], [-3.31, 2.57, 14.62], [-6.04, 2.57, 15.84], [-1.74, 7.72, 15.9], [-7.44, 0.0, 16.64], [-7.44, 5.15, 16.64], [-1.74, 2.57, 17.37], [-6.04, 7.72, 17.43], [-3.31, 7.72, 18.65], [-4.78, 0.63, 18.94], [-4.78, 4.52, 18.94], [-3.44, 2.57, 19.02], [-7.16, 7.72, 19.53], [-1.06, 9.67, 19.61], [-1.06, 5.77, 19.61], [-7.03, 2.57, 19.9], [-2.32, 2.57, 21.12], [-5.46, 7.72, 21.18], [-3.65, 0.04, 21.91], [-3.88, 5.0, 22.11], [-5.76, 2.41, 22.68], [-2.37, 7.63, 22.69], [-6.92, 8.47, 23.78], [-1.14, 0.48, 23.75], [-1.51, 4.28, 24.32], [-7.37, 2.32, 24.42], [-3.24, 7.88, 24.88], [-4.56, 9.82, 25.03], [-4.8, 6.13, 25.01], [-2.91, 1.87, 25.9], [-5.86, 2.83, 26.28], [-1.29, 8.01, 26.31], [-7.42, 5.43, 26.17], [-14.59, 0.1, 6.71], [-8.9, 2.56, 6.82], [-13.69, 7.54, 6.78], [-10.97, 7.48, 8.22], [-12.17, 0.74, 8.37], [-11.95, 4.49, 8.32], [-10.61, 2.56, 8.42], [-14.69, 7.57, 8.94], [-8.68, 9.45, 9.04], [-8.61, 5.71, 9.19], [-14.42, 3.07, 9.36], [-9.64, 2.41, 10.59], [-12.96, 7.65, 10.59], [-11.23, 10.26, 11.36], [-10.99, 5.06, 11.4], [-12.9, 2.57, 12.09], [-9.76, 7.72, 12.15], [-14.47, 7.72, 13.37], [-8.5, 0.63, 13.66], [-8.5, 4.52, 13.66], [-14.6, 2.57, 13.74], [-10.88, 7.72, 14.25], [-12.22, 9.67, 14.34], [-12.22, 5.77, 14.34], [-10.75, 2.57, 14.62], [-13.48, 2.57, 15.84], [-9.18, 7.72, 15.9], [-14.88, 0.0, 16.64], [-14.88, 5.15, 16.64], [-9.18, 2.57, 17.37], [-13.48, 7.72, 17.43], [-10.75, 7.72, 18.65], [-12.22, 0.63, 18.94], [-12.22, 4.52, 18.94], [-10.88, 2.57, 19.02], [-14.6, 7.72, 19.53], [-8.5, 9.67, 19.61], [-8.5, 5.77, 19.61], [-14.47, 2.57, 19.9], [-9.76, 2.57, 21.12], [-12.9, 7.72, 21.18], [-11.0, 10.21, 21.94], [-11.22, 5.09, 21.96], [-12.97, 2.57, 22.82], [-9.65, 7.52, 22.88], [-14.49, 8.01, 23.76], [-8.72, 0.45, 24.6], [-9.07, 3.99, 24.31], [-0.03, 2.45, 24.2], [-10.92, 7.66, 24.89], [-12.22, 9.62, 24.82], [-12.43, 5.82, 24.8], [-11.26, 2.14, 25.5], [-14.24, 2.24, 26.54], [-9.41, 7.74, 26.68], [-14.8, 5.2, 26.81], [-3.43, 9.65, 44.76], [-0.09, 8.02, 45.16], [-1.44, 9.03, 43.78], [-13.98, 1.39, 43.8], [-0.63, 0.44, 42.58], [-2.29, 7.29, 42.42], [-14.63, 9.94, 40.58], [-3.07, 8.21, 40.43], [-3.92, 6.61, 39.25], [-1.46, 9.08, 39.18], [-0.57, 7.5, 38.01], [-2.21, 0.62, 37.85], [-14.68, 8.43, 36.0], [-3.1, 10.14, 35.83], [-1.56, 9.21, 34.63], [-3.98, 6.65, 34.64], [-2.44, 7.57, 33.41], [-0.76, 0.68, 33.26], [-3.35, 8.38, 31.4], [-0.01, 10.06, 31.24], [-13.92, 1.31, 30.07], [-1.66, 9.26, 29.98], [-2.59, 0.43, 28.68], [-1.16, 7.35, 28.77], [-8.39, 9.65, 44.76], [-5.05, 8.02, 45.16], [-6.4, 9.03, 43.78], [-4.06, 1.39, 43.8], [-5.59, 0.44, 42.58], [-7.25, 7.29, 42.42], [-4.71, 9.94, 40.58], [-8.03, 8.21, 40.43], [-8.88, 6.61, 39.25], [-6.42, 9.08, 39.18], [-5.53, 7.5, 38.01], [-7.16, 0.62, 37.85], [-4.77, 8.43, 36.0], [-8.06, 10.14, 35.83], [-6.52, 9.21, 34.63], [-8.94, 6.65, 34.64], [-7.37, 7.55, 33.43], [-5.72, 0.69, 33.25], [-8.29, 8.36, 31.46], [-4.99, 10.12, 31.2], [-4.13, 1.4, 29.95], [-6.64, 9.26, 30.0], [-7.67, 0.34, 28.69], [-5.96, 7.23, 29.17], [-13.34, 9.65, 44.76], [-10.01, 8.02, 45.16], [-11.36, 9.03, 43.78], [-9.02, 1.39, 43.8], [-10.55, 0.44, 42.58], [-12.21, 7.29, 42.42], [-9.67, 9.94, 40.58], [-12.98, 8.21, 40.43], [-13.84, 6.61, 39.25], [-11.38, 9.08, 39.18], [-10.49, 7.5, 38.01], [-12.12, 0.62, 37.85], [-9.72, 8.43, 36.0], [-13.02, 10.14, 35.83], [-11.48, 9.21, 34.63], [-13.9, 6.65, 34.64], [-12.36, 7.57, 33.4], [-10.71, 0.7, 33.28], [-13.25, 8.32, 31.34], [-9.96, 10.03, 31.31], [-8.99, 1.3, 30.18], [-11.51, 9.16, 29.97], [-12.48, 0.31, 28.67], [-10.71, 7.31, 28.73], [-3.43, 4.5, 44.76], [-0.09, 2.88, 45.16], [-1.44, 3.89, 43.78], [-13.98, 6.54, 43.8], [-0.63, 5.59, 42.58], [-2.29, 2.14, 42.42], [-14.63, 4.8, 40.58], [-3.07, 3.07, 40.43], [-3.92, 1.46, 39.25], [-1.46, 3.94, 39.18], [-0.57, 2.35, 38.01], [-2.21, 5.76, 37.85], [-14.68, 3.28, 36.0], [-3.1, 4.99, 35.83], [-1.56, 4.06, 34.63], [-3.98, 1.5, 34.64], [-2.42, 2.4, 33.41], [-0.77, 5.83, 33.24], [-3.29, 3.11, 31.35], [-0.02, 4.96, 31.18], [-14.03, 6.55, 29.94], [-1.58, 4.02, 29.92], [-2.65, 5.44, 28.68], [-0.83, 2.06, 28.77], [-8.39, 4.5, 44.76], [-5.05, 2.88, 45.16], [-6.4, 3.89, 43.78], [-4.06, 6.54, 43.8], [-5.59, 5.59, 42.58], [-7.25, 2.14, 42.42], [-4.71, 4.8, 40.58], [-8.03, 3.07, 40.43], [-8.88, 1.46, 39.25], [-6.42, 3.94, 39.18], [-5.53, 2.35, 38.01], [-7.16, 5.76, 37.85], [-4.77, 3.28, 36.0], [-8.06, 4.99, 35.83], [-6.52, 4.06, 34.63], [-8.94, 1.5, 34.64], [-7.38, 2.4, 33.44], [-5.72, 5.82, 33.28], [-8.3, 3.17, 31.46], [-4.92, 4.85, 31.31], [-4.01, 6.43, 30.13], [-6.56, 3.97, 30.08], [-7.56, 5.52, 28.99], [-6.06, 2.08, 28.67], [-13.34, 4.5, 44.76], [-10.01, 2.88, 45.16], [-11.36, 3.89, 43.78], [-9.02, 6.54, 43.8], [-10.55, 5.59, 42.58], [-12.21, 2.14, 42.42], [-9.67, 4.8, 40.58], [-12.98, 3.07, 40.43], [-13.84, 1.46, 39.25], [-11.38, 3.94, 39.18], [-10.49, 2.35, 38.01], [-12.12, 5.76, 37.85], [-9.72, 3.28, 36.0], [-13.02, 4.99, 35.83], [-11.48, 4.06, 34.63], [-13.9, 1.5, 34.64], [-12.36, 2.43, 33.41], [-10.72, 5.85, 33.3], [-13.26, 3.21, 31.38], [-9.97, 4.88, 31.33], [-9.06, 6.5, 30.24], [-11.55, 4.11, 29.98], [-12.42, 5.62, 28.7], [-10.97, 2.01, 29.21]], "largest_force_eV_per_A": 0.041}, "notes_on_the_results": {"warnings": ["Sr₂GeSe₄'s bare levels, and so the dipole, are those of its partly filled plane, and may be far from a real surface's. So may the line-up, where the crystals hardly bond."]}, "run_times": ["structure search with the learned potential PET-MAD and D3 (256 atoms): 534 s on 16 vCPUs (Intel Xeon).", "r²SCAN+rVV10 potentials and edges of a bulk crystal in our DFT code, 2 runs (14 to 24 atoms): 7 to 10 s each on 16 vCPUs (AMD EPYC).", "HSE06 band edges of a bulk crystal in our DFT code (14 atoms): 34 s on 16 vCPUs (AMD EPYC).", "HSE06 band edges of a bulk crystal in our DFT code (24 atoms): 18 s on 60 vCPUs (AMD EPYC).", "r²SCAN+rVV10 relaxation of a slab in our DFT code, 3 runs (112 to 256 atoms): 166 to 891 s each on 16 vCPUs (AMD EPYC).", "r²SCAN+rVV10 single point of a slab in our DFT code, 3 runs (112 to 256 atoms): 94 to 408 s each on 16 vCPUs (AMD EPYC)."]}